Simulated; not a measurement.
{"title": "Ordered monolayers of R–SH (R = 1H,1H,2H,2H-perfluorohexyl) on bare AlN(10-10)", "method": "Plane-wave PAW DFT in VASP 6.6.1, at 0 K with no vibrations. rev-vdW-DF2 relaxed the structures, and r²SCAN+rVV10, optB88-vdW and BEEF-vdW are single points on those. The three vdW-DFs use VASP's recommended PAW datasets at 500 eV, and r²SCAN+rVV10 harder ones at 600 eV. The single points have real-space projectors, a dipole correction and on a metal a finer mesh of k-points than the relaxations. Smearing is Gaussian, of 0.15 eV on a metal and otherwise 0.03, and energies are extrapolated to none. At each density, rigid molecules with extended chains were packed from random starts, the learned potential PET-MAD-S with D3 relaxed and varied the best of those, and DFT relaxed the lowest few. The free molecule is the lowest of up to four conformers, with its chain extended. A second search on the potential began from the lowest arrangements of the heads and their protons that it had found with ethyl tails.", "known_errors": "This kind of calculation missed our marks against measured monolayers, each of which was compared at its measured density, or else at the one with the lowest energy per molecule. For 33 layers the change of work function was off by 0.5 to 0.6 eV (69 to 87%, by the functional), mostly too negative, which is about as poor as guessing one value. Only 8 of those were measured from a clean face, and there rev-vdW-DF2 was off by 0.4 eV (56%). The tilts of 22 were off by 23° (109%), mostly too large. The thicknesses of 13 were off by 18%, and the densities of 18 by 19%, both mostly too small. The energies are unchecked. A second, harder search of 55 random layers found a packing over 0.1 eV lower for 3 of them, by up to 0.3 eV (16%). It moved their changes of work function, which depend strongly on the packing, by about 0.14 eV (12%) on average, and by up to 1.6 eV. Finer k-points moved 16 layers' energies by at most 0.02 eV (0.3% on average). The layer is a perfect crystal with at most three molecules in its cell, on a flat face. So small a cell can space the heads unevenly, which overstates a layer's crowding. A real layer has disordered chains, domains and pinholes, and may rebuild the face, as thiolates do on Cu, Ag and Au by binding adatoms. The search started from the stated form of the head, with acidic protons free to move, so another form may be lower. No barrier to forming the layer, or to its falling apart, was calculated. The energies leave out the entropy that a gas loses on binding, and any solvent, so they don't by themselves say which density forms. ", "face": {"name": "bare AlN(10-10)", "made": "The slab was cut from the bulk crystal, with 4 bilayers and a bare, relaxed back. The lowest 2 are held. It keeps the lattice constants of r²SCAN+rVV10, and was relaxed again in each layer's own cell."}, "molecule": {"formula": "C₆H₅F₉S", "smiles": "SCCC(F)(F)C(F)(F)C(F)(F)C(F)(F)F", "R": "1H,1H,2H,2H-perfluorohexyl"}, "equation": "R–SH → RS* + H*", "notation": "* marks what is on the face, and a negative energy is downhill from the clean face and the gas. The H* is on one of the face's anions. A tilt is from the face's normal, and the thickness runs from the clean face's highest atom to each molecule's highest, both other than H, and is averaged over the cell's molecules. The change of work function is that of the vacuum level over the face, against that under the slab. It leaves out band bending.", "layers": [{"molecules_per_nm²": 3.24, "area_per_molecule_Å²": 30.9, "molecules_in_the_cell": 1, "k_points": "3×3", "energy_of_the_equation_per_molecule_eV": {"rev-vdW-DF2": -3.5, "r²SCAN+rVV10": -3.74, "optB88-vdW": -3.8, "BEEF-vdW": -3.36}, "energy_per_area_in_rev-vdW-DF2_eV_per_nm²": -11.3, "change_of_work_function_eV": {"rev-vdW-DF2": 0.62, "r²SCAN+rVV10": 0.66, "optB88-vdW": 0.64, "BEEF-vdW": 0.73}, "tilt_of_each_tail_degrees": [42], "thickness_Å": 8.9, "gauche_bonds_within_the_cell's_tails": 0, "each_molecule's_bonds_to_the_face_Å": ["S–Al 2.45, S–Al 2.48"], "packings_relaxed_with_the_potential": 201, "DFT's_other_packings_above_it_eV_per_molecule": [0.08, 0.19]}, {"molecules_per_nm²": 2.59, "area_per_molecule_Å²": 38.6, "molecules_in_the_cell": 2, "k_points": "2×3", "energy_of_the_equation_per_molecule_eV": {"rev-vdW-DF2": -3.48, "r²SCAN+rVV10": -3.75, "optB88-vdW": -3.77, "BEEF-vdW": -3.21}, "energy_per_area_in_rev-vdW-DF2_eV_per_nm²": -9.0, "change_of_work_function_eV": {"rev-vdW-DF2": 0.11, "r²SCAN+rVV10": 0.15, "optB88-vdW": 0.12, "BEEF-vdW": 0.21}, "tilt_of_each_tail_degrees": [32, 81], "thickness_Å": 7.3, "gauche_bonds_within_the_cell's_tails": 0, "each_molecule's_bonds_to_the_face_Å": ["S–Al 2.42, S–Al 2.50", "F–Al 2.13, S–Al 2.26"], "packings_relaxed_with_the_potential": 410, "DFT's_other_packings_above_it_eV_per_molecule": [0.05, 0.06]}, {"molecules_per_nm²": 2.16, "area_per_molecule_Å²": 46.3, "molecules_in_the_cell": 1, "k_points": "2×3", "energy_of_the_equation_per_molecule_eV": {"rev-vdW-DF2": -3.54, "r²SCAN+rVV10": -3.77, "optB88-vdW": -3.84, "BEEF-vdW": -3.25}, "energy_per_area_in_rev-vdW-DF2_eV_per_nm²": -7.6, "change_of_work_function_eV": {"rev-vdW-DF2": -0.2, "r²SCAN+rVV10": -0.16, "optB88-vdW": -0.2, "BEEF-vdW": -0.13}, "tilt_of_each_tail_degrees": [65], "thickness_Å": 6.8, "gauche_bonds_within_the_cell's_tails": 0, "each_molecule's_bonds_to_the_face_Å": ["S–Al 2.44, S–Al 2.55"], "packings_relaxed_with_the_potential": 226, "DFT's_other_packings_above_it_eV_per_molecule": [0.03, 0.08]}], "between_the_densities": {"molecules_per_nm²_with_the_lowest_energy_per_molecule": {"rev-vdW-DF2": 2.16, "r²SCAN+rVV10": 2.16, "optB88-vdW": 2.16, "BEEF-vdW": 3.24}, "one_density_is_within_0.05_eV_of_the_lowest_in_every_method": true, "energy_of_each_added_molecule_eV": {"from 2.16 to 2.59 per nm²": {"rev-vdW-DF2": -3.1, "r²SCAN+rVV10": -3.7, "optB88-vdW": -3.4, "BEEF-vdW": -3.0}, "from 2.59 to 3.24 per nm²": {"rev-vdW-DF2": -3.6, "r²SCAN+rVV10": -3.7, "optB88-vdW": -3.9, "BEEF-vdW": -4.0}}, "note": "An added molecule's energy is a small difference between two layers, which magnifies their errors several times."}, "structure_of_one_layer": {"molecules_per_nm²": 3.24, "cell_Å": [[-5.08, 2.924, 0.0], [-0.395, -5.849, 0.0], [0.0, 0.0, 36.0]], "atoms_Å": ["Al -4.17 -2.07 1.20 held", "N -4.99 -0.53 1.00 held", "Al -3.90 0.72 1.76 held", "N -4.79 2.39 1.84 held", "Al -2.75 -1.44 3.68 held", "N -3.64 0.22 3.64 held", "Al -2.94 -4.38 4.51 held", "N -3.83 -2.71 4.53 held", "Al -1.38 -0.72 6.34", "N -2.26 0.96 6.33", "Al -1.56 -3.66 7.27", "N -2.44 -1.99 7.23", "Al -5.06 2.96 9.09", "N -1.31 -4.16 9.17", "Al -0.09 -2.92 9.93", "N -1.07 -1.29 9.92", "Al -1.43 -0.61 1.20 held", "N -2.26 0.93 1.00 held", "Al -1.56 -3.67 1.76 held", "N -2.45 -2.00 1.84 held", "Al -0.40 -5.83 3.68 held", "N -1.29 -4.17 3.64 held", "Al -0.20 -2.92 4.51 held", "N -1.09 -1.24 4.53 held", "Al -4.11 -2.19 6.35", "N -5.01 -0.52 6.33", "Al -3.92 0.75 7.19", "N -4.83 2.43 7.25", "Al -2.76 -1.49 9.04", "N -3.60 0.21 8.94", "Al -3.08 -4.30 9.90", "N -3.84 -2.66 9.91", "S -3.65 0.34 11.83", "C -4.28 1.61 13.00", "C -3.12 2.37 13.65", "C -3.63 3.19 14.82", "F -4.25 2.37 15.74", "F -4.58 4.11 14.41", "C -2.50 3.98 15.57", "F -1.43 3.15 15.74", "F -2.11 5.01 14.74", "C -2.88 4.57 16.96", "F -3.16 3.55 17.82", "F -4.00 5.35 16.81", "C -1.79 5.45 17.65", "F -2.28 5.91 18.82", "F -0.68 4.72 17.90", "F -1.45 6.51 16.88", "H -4.93 2.32 12.45", "H -4.88 1.08 13.75", "H -2.66 3.05 12.92", "H -2.36 1.67 14.03", "H -1.27 -0.99 10.89"]}, "run_times": ["rev-vdW-DF2 relaxation of a molecule in VASP, with the learned potential PET-MAD-S choosing the steps (21 atoms): 427 s on 32 vCPUs (AMD EPYC).", "single points of a molecule in VASP, in rev-vdW-DF2, optB88-vdW, BEEF-vdW (21 atoms): 1,040 s on 32 vCPUs (AMD EPYC).", "single points of a molecule in VASP, in r²SCAN+rVV10 (21 atoms): 209 s on 32 vCPUs (AMD EPYC).", "search over packings with the learned potential PET-MAD-S and D3, 12 runs (41 to 69 atoms): 119 to 376 s each on 16 vCPUs (AMD EPYC, Intel Xeon).", "rev-vdW-DF2 relaxation in VASP, with the learned potential PET-MAD-S choosing the steps, 11 runs (53 to 122 atoms): 224 to 1,183 s each on 32 vCPUs (AMD EPYC, Intel Xeon).", "rev-vdW-DF2 relaxation in VASP, with the learned potential PET-MAD-S choosing the steps, 6 runs (32 to 48 atoms): 226 to 737 s each on 16 vCPUs (AMD EPYC, Intel Xeon).", "single points in VASP, in rev-vdW-DF2, optB88-vdW, BEEF-vdW, 4 runs (53 to 122 atoms): 262 to 772 s each on 32 vCPUs (AMD EPYC, Intel Xeon).", "single points in VASP, in r²SCAN+rVV10, 6 runs (32 to 122 atoms): 230 to 1,201 s each on 32 vCPUs (AMD EPYC, Intel Xeon).", "single points in VASP, in rev-vdW-DF2, with spin, 3 runs (53 to 122 atoms): 193 to 725 s each on 32 vCPUs (AMD EPYC, Intel Xeon).", "single points in VASP, in rev-vdW-DF2, optB88-vdW, BEEF-vdW, 2 runs (32 to 48 atoms): 305 to 432 s each on 16 vCPUs (AMD EPYC).", "search over packings with the learned potential PET-MAD-S and D3, 6 runs (98 to 122 atoms): 372 to 993 s each on 32 vCPUs (AMD EPYC, Intel Xeon)."]}